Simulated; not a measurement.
{"formula": "Sr3Fe(CN)3", "space_group": "P-3", "property": "orbital make-up of the electronic states", "method": {"name": "r²SCAN, with Löwdin's projections of the states", "program": "our DFT code", "known_error": "In our tests on 61 crystals, our DFT code and VASP agreed within 0.05 eV on a centre and 1 point on a share nine times in ten, but another choice of orbitals often changes a share by 10 to 60% of itself, and typically moves a centre by 0.1 eV, or by 0.3 for an early metal's d and 0.7 for a metal's p."}, "notes": ["Our DFT code projects the states on free atoms' orbitals, made orthogonal by Löwdin's method, and our own script averages over energy, so counts and shares are approximate.", "A shell's centre is the mean energy of the middle 80% of its filled states, over all its element's atoms, and its marks are the means around their 10% and 90% points. Its count includes its share of the bonds, so a formally empty shell has one too.", "What a shell has below the lowest energy that is counted, as in the 2s bands of N, O and F, is left out, so its count can be short.", "Energies are from the valence-band top, and states are counted down to −12 eV. A shell may have gaps between its marks, so its centre is a mean and needn't be a level. Weight in a distant band can pull a mark far out, and the centre too.", "The shares of the highest filled and the lowest empty state are means over any states that are degenerate with them. Those within 0.3 eV can differ, since a flatter band nearby can outweigh that state.", "The rest of the states lies in shells that aren't named, such as most elements' outer s, or in no orbital, as between the atoms. Most metals' empty p shells aren't projected on, so their neighbours' counts and shares take in part of that weight.", "The empty d shell of Sr is projected on for the shares, and not for the counts.", "The d shell of Sr is wide enough to take in part of the neighbours' states, so its weight in the filled states can be too high.", "The remaining notes are on the crystal's structure and ground state.", "r²SCAN can choose the wrong magnetic order, or give one to a crystal that really has none."], "caution": "The crystal's structure or ground state is in some doubt; see the notes after the results.", "structure": {"cell": {"a": 8.737, "c": 5.377}, "sites": [["Sr", "6g", 0.0603, 0.3644, 0.2469], ["Fe", "2d", "1/3", "2/3", 0.7213], ["C", "6g", 0.1472, 0.4526, 0.7444], ["N", "6g", 0.0229, 0.2979, 0.7539]], "relaxed_in": "r²SCAN", "starting_structure": "a guess, made by putting other elements into another crystal's structure, and relaxing or resizing it with learned potentials"}, "values": {"filled_shells": {"Fe 3d": {"electrons_per_atom": 6.9, "centre_eV": -1.95, "lower_mark_eV": -6.0, "upper_mark_eV": -0.8}, "C 2p": {"electrons_per_atom": 2.9, "centre_eV": -5.31, "lower_mark_eV": -7.6, "upper_mark_eV": -1.8}, "N 2p": {"electrons_per_atom": 4.1, "centre_eV": -4.97, "lower_mark_eV": -7.3, "upper_mark_eV": -1.0}}, "shares_within_0.3_eV_of_the_valence_band_top_percent": {"Sr 4d": 28, "N 2p": 26, "C 2p": 17, "Fe 3d": 14, "the rest": 15}, "shares_within_0.3_eV_of_the_conduction_band_bottom_percent": {"Fe 3d": 40, "Sr 4d": 27, "C 2p": 9, "N 2p": 8, "the rest": 17}, "shares_of_the_highest_filled_state_percent": {"N 2p": 28, "Fe 3d": 20, "Sr 4d": 20, "C 2p": 16, "the rest": 16}, "shares_of_the_lowest_empty_state_percent": {"Fe 3d": 40, "Sr 4d": 29, "C 2p": 7, "N 2p": 5, "the rest": 19}, "other_spins_edge_below_the_valence_band_top_eV": 0.19, "other_spins_edge_above_the_conduction_band_bottom_eV": 1.03, "top_and_bottom_have_opposite_spins": false}, "ground_state": {"method": "r²SCAN", "program": "our DFT code", "energy_above_hull_meV_per_atom": 0, "magnetic_order": "ferromagnetic", "kind_of_order_is_decided_in_this_method": false}, "notes_on_the_results": {"notes": ["The remaining notes are on the crystal's structure and ground state.", "The crystal's relaxation began in space group P6_3/m with 20 atoms in the primitive cell, and didn't keep that symmetry.", "The magnetic order is undecided, since the lowest states are too close to rank with confidence.", "Calculated moments can open a gap as narrow as this crystal's in one that is really a metal, as r²SCAN's do in TaSe₂, though a real gap may also be wider."]}, "run_times": {"this_property": ["Our DFT code, r²SCAN single point with density of states, 2 runs (40 atoms, 100 k-points, 384-point k-mesh for the density of states, spin-polarised): 4.0 to 11 min each on 16 vCPUs (Intel Xeon).", "Of these, the runs added for the analysis of the shells (methods run: r²SCAN) used 3.0 vCPU-hours.", "Of these, the runs added for the analysis of the band edges (methods run: r²SCAN) used 65 vCPU-minutes.", "A calculation may also rest on runs that weren't added for it."]}}